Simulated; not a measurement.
{"material": "R-3m Bi(01-12) on P312 SrGeTeO₆(11-22)", "family": "metals on semiconductors and insulators", "design": {"substrate": "SrGeTeO6", "film": "Bi", "fit": 1}, "method": "One abrupt interface between two stoichiometric slabs in vacuum, at 0 K, with the film strained to the substrate. Indices are on the axes of each space group's standard setting. Each crystal was relaxed beforehand in r²SCAN+rVV10 in VASP. The learned potential PET-MAD ranked its faces and endings, and with D3 chose the arrangement, and but for magnetic metals and some other magnets set the film's thinning and inner displacements and each slab's far face, which DFT holds as they are. r²SCAN+rVV10 in our DFT code (PAW, 480 eV, dipole correction) relaxed up to 6 Å on each side of the interface, and the same atoms of each slab alone, for up to three pairs of endings. The values are those of the pair with the highest work of separation less the cost of its two cuts, which is the potential's less what the bare slabs gain in DFT. Band edges are those of the unstrained bulk crystals in HSE06, plus any spin–orbit shift from r²SCAN in VASP, lined up by the atoms' potentials in each slab's middle, and followed to the interface along any field there.", "check_against_measurements": {"summary": "The barriers were compared with published measurements on 249 pairs, whatever face was measured and with a pair's two barriers related by its measured gap, and were 0.45 eV off for electrons and 0.53 for holes (root mean square), with the largest misses on wide gaps. Their differences between two substrates under one metal beat predicting none, though for electrons only narrowly without the gaps of over 5 eV, but those between two metals on one substrate didn't: they were 0.44 eV off against 0.38, though 70% of those measured at 0.2 eV or more had the right sign. The works were compared with those of 62 pairs, mostly from liquid drops on ceramics or glass and then raised by 28% (the median by which the solid metals' calculated surface energies exceed their liquids' measured surface tensions), and were 0.76 J/m² too high on average, most of all on nitrides, SiC and diamond, and their differences were worse than predicting none (1.04 against 0.54 J/m²). The dipole is unchecked. Where two metals' barriers were calculated to differ by 0.65 eV or more, the measured difference was typically a third of that, so a ranking of metals is the calculation's, and may not hold in real contacts. The 25 electron barriers that were calculated at 0.6 eV or less, with 1.5 eV or more for holes, were 0.5 eV too low on average. About a fifth of the library was added after this comparison: most of its magnets, ordered alloys and semimetals, every crystal of over 24 atoms, and those with Pr, Nd or a noble gas. Eleven electron barriers with those metals, seven of them Cr's, were then 0.77 eV off, or 0.43 without Cr on BN, which was 2.2 eV too low. Three more were stopped unfinished.", "properties": {"electron barrier": {"bar": "missed, with an error in a change of substrate of 0.63 eV, against a bar of 0.40 and 1.31 for predicting no change", "least_change_taken_as_resolved": "0.65 eV"}, "hole barrier": {"bar": "missed, with an error in a change of substrate of 0.80 eV, against a bar of 0.40 and 1.71 for predicting no change", "least_change_taken_as_resolved": "0.8 eV"}}, "failed": {"a barrier's change between two metals on one substrate": "an error of 0.44 eV, against a bar of 0.40 and 0.38 for predicting no change", "work of separation": "an error in a change of 1.04 J/m², against a bar of 0.45 and 0.54 for predicting no change"}}, "known_limit": "Against measurements of liquid metals on crystals with a gap, this method's works of separation did worse than predicting no change. They are those of ideal, clean faces, and can be many times the measured ones, above all on diamond, SiC and nitrides.", "warnings": ["So thin a slab of Bi(01-12) tends to pair its four planes into two bilayers, and then lacks the bulk's interior.", "Nothing tests how far the two crystals would react in time, or whether this interface could be grown. Other faces, endings or oxygen contents can give very different values."], "caution": "Some of these results are doubtful; see the notes after them.", "substrate": {"formula": "SrGeTeO6", "space_group": "P312", "lattice_lengths_A": [5.067, 5.067, 5.397], "face": "(11-22)", "cells_in_the_ending": 1, "outer_planes_before_relaxing": "O, O₂ at 0.8 Å, SrGeTe at 1.2 Å, O₃ at 1.7 Å (the cut goes through a plane of O₃, and leaves it partly filled, with O)", "on_the_relaxed_bare_face": "each element's outermost atom lies at a depth of 0.0 Å for O, 1.1 Å for Sr, 1.2 Å for Te and 1.3 Å for Ge", "hse06_gap_eV": 5.25, "r2scan_rvv10_gap_without_spin_orbit_coupling_eV": 4.07, "spin_orbit_coupling_included": true, "bare_ionisation_energy_eV": 8.59, "bare_electron_affinity_eV": 3.35}, "film": {"formula": "Bi", "space_group": "R-3m", "lattice_lengths_A": [4.524, 4.524, 12.052], "face": "(01-12)", "cells_in_the_ending": 1, "outer_planes_before_relaxing": "Bi₂, Bi₂ at 3.4 Å", "note": "The lattice lengths are the unstrained crystal's, and the bare levels the strained film's.", "bare_work_function_eV": 4.0}, "fit": "6 cells of Bi(01-12) on 2 of SrGeTeO₆(11-22), with [2-1-10] along [1-100], in 130.0 Å² and 228 atoms; the film is strained by +3.0% and −3.0% in the plane and −0.1% along its normal", "values": {"electron_barrier_eV": 1.69, "hole_barrier_eV": 3.56, "work_of_separation_J_per_m2": 0.64, "shortest_distance_across_A": 2.19, "interface_dipole_eV": -1.03}, "standard_errors": {"electron_barrier_eV": 0.11, "hole_barrier_eV": 0.11, "interface_dipole_eV": 0.11}, "definitions": {"electron_barrier_eV": "The substrate's conduction edge less the Fermi level.", "hole_barrier_eV": "The Fermi level less the substrate's valence edge.", "work_of_separation_J_per_m2": "The energy to part the interface into two relaxed slabs, with the film still strained.", "shortest_distance_across_A": "The shortest distance between an atom of the substrate and one of the film.", "interface_dipole_eV": "How far joining raises the film's levels against the substrate's, from where a common vacuum level puts them.", "standard_errors": "Rough allowances for tied endings, a field in a slab, charge in r²SCAN's bands or a semimetal's gap on the k-mesh. They aren't statistical, and leave out the method's own error."}, "search": ["the learned potential PET-MAD, with D3's dispersion, relaxed 32 placings, and has a work of separation of 0.64 J/m² for this one", "SrGeTeO₆ ends, before relaxing and in one cell of its face, in O, O₂ at 0.8 Å, SrGeTe at 1.2 Å, O₃ at 1.7 Å (the cut goes through a plane of O₃, and leaves it partly filled, with O)", "Bi ends, before relaxing and in one cell of its face, in Bi₂, Bi₂ at 3.4 Å"], "other_endings": [], "bonding": "shortest distance across 2.19 Å (Bi–O, the film's atom first); contacts within 1.17 times their covalent radii and 0.7 Å of both atoms' shortest: Bi–O 4.6 per nm² at 2.19–2.49 Å, Bi–Sr 0.8 per nm² at 3.52 Å", "structure": {"cell_A": [[0.0, 8.777, 0.0], [-14.807, 0.0, 0.0], [0.0, 0.0, 44.8]], "symbols": "O O O Sr Ge Te O O O O O O Sr Ge Te O O O O O O Sr Ge Te O O O O O O Sr Ge Te O O O O O O Sr Ge Te O O O O O O Sr Ge Te O O O O O O Sr Ge Te O O O O O O Sr Ge Te O O O O O O Sr Ge Te O O O O O O Sr Ge Te O O O O O O Sr Ge Te O O O O O O Sr Ge Te O O O O O O Sr Ge Te O O O O O O Sr Ge Te O O O O O O Sr Ge Te O O O O O O Sr Ge Te O O O O O O Sr Ge Te O O O O O O Sr Ge Te O O O O O O Sr Ge Te O O O O O O Sr Ge Te O O O Bi Bi Bi Bi Bi Bi Bi Bi Bi Bi Bi Bi Bi Bi Bi Bi Bi Bi Bi Bi Bi Bi Bi Bi Bi Bi Bi Bi Bi Bi Bi Bi Bi Bi Bi Bi Bi Bi Bi Bi Bi Bi Bi Bi Bi Bi Bi Bi", "substrate_atoms": 180, "positions_from_the_learned_potential_A": [[-3.0, 4.32, 7.22], [-1.08, 6.31, 7.86], [-1.08, 2.38, 7.97], [-6.77, 4.13, 8.35], [-2.64, 2.91, 8.48], [-2.73, 5.77, 8.44], [-4.53, 2.71, 8.61], [-4.65, 6.02, 8.61], [-5.02, 8.75, 8.91], [-2.32, 4.36, 9.65], [-2.72, 1.59, 9.85], [-2.78, 7.2, 9.75], [-0.79, 0.05, 9.74], [-4.66, 7.32, 10.06], [-4.62, 1.43, 10.1], [-6.51, 7.08, 10.43], [-6.51, 1.76, 10.43], [-6.72, 4.36, 10.74], [-4.39, 8.73, 11.32], [-4.51, 6.05, 11.47], [-4.53, 2.72, 11.55], [-2.72, 4.37, 12.06], [-6.37, 2.92, 11.94], [-6.38, 5.85, 11.92], [-0.81, 2.76, 12.35], [-0.85, 6.04, 12.38], [-1.04, 8.76, 12.58], [-6.0, 4.38, 13.11], [-6.24, 1.68, 13.37], [-6.25, 7.11, 13.38], [-4.4, 8.78, 13.78], [-0.7, 7.31, 13.78], [-0.7, 1.46, 13.78], [-2.55, 7.11, 14.18], [-2.57, 1.68, 14.2], [-2.8, 4.38, 14.46], [-0.33, 8.76, 14.96], [-0.57, 6.07, 15.22], [-0.58, 2.72, 15.23], [-6.14, 4.39, 15.63], [-2.43, 2.93, 15.63], [-2.43, 5.85, 15.63], [-4.28, 2.72, 16.03], [-4.3, 6.07, 16.05], [-4.54, 8.76, 16.3], [-2.06, 4.38, 16.81], [-2.3, 1.68, 17.06], [-2.32, 7.11, 17.08], [-0.47, 8.78, 17.48], [-4.17, 7.31, 17.48], [-4.17, 1.46, 17.48], [-6.02, 7.11, 17.88], [-6.03, 1.68, 17.9], [-6.27, 4.38, 18.15], [-3.8, 8.76, 18.66], [-4.04, 6.07, 18.91], [-4.05, 2.72, 18.93], [-2.2, 4.39, 19.33], [-5.9, 2.93, 19.33], [-5.9, 5.85, 19.33], [-0.35, 2.72, 19.73], [-0.36, 6.07, 19.74], [-0.6, 8.76, 20.0], [-5.56, 4.37, 20.54], [-5.77, 1.66, 20.75], [-5.8, 7.13, 20.79], [-3.94, 8.76, 21.2], [-0.23, 7.31, 21.15], [-0.23, 1.47, 21.16], [-2.05, 7.11, 21.59], [-2.09, 1.62, 21.63], [-2.26, 4.29, 21.83], [-7.25, 8.77, 22.34], [-0.07, 6.09, 22.64], [-0.09, 2.7, 22.64], [-5.74, 4.35, 23.16], [-1.93, 2.82, 23.12], [-1.94, 5.77, 23.0], [-3.81, 2.74, 23.39], [-3.83, 6.09, 23.32], [-4.35, 8.67, 24.11], [-1.6, 4.33, 24.24], [-1.87, 1.54, 24.42], [-1.88, 7.04, 24.53], [-7.41, 0.18, 24.67], [-3.68, 7.17, 24.87], [-4.0, 1.66, 24.98], [-4.95, 6.14, 25.62], [-5.85, 2.06, 24.94], [-3.31, 7.83, 26.64], [-10.4, 4.32, 7.22], [-8.48, 6.31, 7.86], [-8.49, 2.38, 7.97], [-14.17, 4.13, 8.35], [-10.04, 2.91, 8.48], [-10.14, 5.77, 8.44], [-11.93, 2.71, 8.61], [-12.05, 6.02, 8.61], [-12.42, 8.75, 8.91], [-9.72, 4.36, 9.65], [-10.12, 1.59, 9.85], [-10.18, 7.2, 9.75], [-8.19, 0.05, 9.74], [-12.06, 7.32, 10.06], [-12.02, 1.43, 10.1], [-13.91, 7.08, 10.43], [-13.91, 1.76, 10.43], [-14.12, 4.36, 10.74], [-11.79, 8.73, 11.32], [-11.91, 6.05, 11.47], [-11.94, 2.72, 11.55], [-10.13, 4.37, 12.06], [-13.77, 2.92, 11.94], [-13.79, 5.85, 11.92], [-8.21, 2.76, 12.35], [-8.25, 6.04, 12.38], [-8.44, 8.76, 12.58], [-13.4, 4.38, 13.11], [-13.64, 1.68, 13.37], [-13.66, 7.11, 13.38], [-11.8, 8.78, 13.78], [-8.1, 7.31, 13.78], [-8.1, 1.46, 13.78], [-9.95, 7.11, 14.18], [-9.97, 1.68, 14.2], [-10.21, 4.38, 14.46], [-7.73, 8.76, 14.96], [-7.97, 6.07, 15.22], [-7.99, 2.72, 15.23], [-13.54, 4.39, 15.63], [-9.84, 2.93, 15.63], [-9.84, 5.85, 15.63], [-11.69, 2.72, 16.03], [-11.7, 6.07, 16.05], [-11.94, 8.76, 16.3], [-9.47, 4.38, 16.81], [-9.71, 1.68, 17.06], [-9.72, 7.11, 17.08], [-7.87, 8.78, 17.48], [-11.57, 7.31, 17.48], [-11.57, 1.46, 17.48], [-13.42, 7.11, 17.88], [-13.44, 1.68, 17.9], [-13.68, 4.38, 18.15], [-11.2, 8.76, 18.66], [-11.44, 6.07, 18.91], [-11.46, 2.72, 18.93], [-9.6, 4.39, 19.33], [-13.31, 2.93, 19.33], [-13.31, 5.85, 19.33], [-7.75, 2.72, 19.73], [-7.77, 6.07, 19.74], [-8.01, 8.76, 20.0], [-12.96, 4.36, 20.53], [-13.16, 1.67, 20.74], [-13.19, 7.12, 20.78], [-11.35, 0.02, 21.19], [-7.64, 7.31, 21.18], [-7.65, 1.48, 21.17], [-9.48, 7.16, 21.63], [-9.54, 1.7, 21.58], [-9.74, 4.41, 21.86], [-14.61, 8.74, 22.31], [-7.49, 6.13, 22.69], [-7.54, 2.77, 22.59], [-13.12, 4.41, 23.03], [-9.38, 2.95, 23.04], [-9.39, 5.87, 23.09], [-11.26, 2.85, 23.45], [-11.3, 6.13, 23.43], [-11.66, 0.14, 23.87], [-9.02, 4.38, 24.25], [-9.27, 1.64, 24.35], [-9.39, 7.16, 24.57], [-14.72, 8.74, 24.62], [-11.29, 7.39, 24.82], [-11.21, 1.7, 25.01], [-12.92, 6.83, 25.37], [-13.27, 1.95, 25.2], [-10.83, 8.39, 26.3], [-4.56, 2.04, 37.58], [-1.69, 4.23, 37.53], [-2.02, 4.23, 34.48], [-4.13, 2.03, 34.51], [-4.36, 6.46, 31.23], [-1.52, 4.26, 30.64], [-1.99, 4.36, 27.61], [-3.96, 2.13, 28.23], [-9.49, 2.04, 37.58], [-6.62, 4.23, 37.53], [-6.96, 4.23, 34.48], [-9.06, 2.03, 34.51], [-9.38, 6.4, 31.04], [-6.47, 4.29, 31.04], [-6.96, 4.21, 28.0], [-8.98, 1.96, 28.04], [-14.43, 2.04, 37.58], [-11.56, 4.23, 37.53], [-11.89, 4.23, 34.48], [-14.0, 2.03, 34.51], [-14.21, 6.42, 30.89], [-11.55, 4.22, 30.9], [-11.59, 4.35, 27.86], [-13.89, 2.34, 27.3], [-4.56, 6.42, 37.58], [-1.69, 8.62, 37.53], [-2.02, 8.61, 34.48], [-4.13, 6.42, 34.51], [-4.35, 2.12, 31.24], [-1.58, 8.5, 30.98], [-1.7, 0.15, 27.92], [-4.41, 6.24, 27.72], [-9.49, 6.42, 37.58], [-6.62, 8.62, 37.53], [-6.96, 8.61, 34.48], [-9.06, 6.42, 34.51], [-9.37, 2.07, 31.07], [-6.43, 8.65, 31.14], [-6.77, 8.65, 28.14], [-8.94, 6.49, 28.0], [-14.43, 6.42, 37.58], [-11.56, 8.62, 37.53], [-11.89, 8.61, 34.48], [-14.0, 6.42, 34.51], [-14.33, 1.94, 30.73], [-11.42, 8.62, 31.3], [-11.98, 0.02, 28.16], [-13.73, 6.45, 27.49]], "relaxed_positions_A": [[-3.0, 4.32, 7.22], [-1.08, 6.31, 7.86], [-1.08, 2.38, 7.97], [-6.77, 4.13, 8.35], [-2.64, 2.91, 8.48], [-2.73, 5.77, 8.44], [-4.53, 2.71, 8.61], [-4.65, 6.02, 8.61], [-5.02, 8.75, 8.91], [-2.32, 4.36, 9.65], [-2.72, 1.59, 9.85], [-2.78, 7.2, 9.75], [-0.79, 0.05, 9.74], [-4.66, 7.32, 10.06], [-4.62, 1.43, 10.1], [-6.51, 7.08, 10.43], [-6.51, 1.76, 10.43], [-6.72, 4.36, 10.74], [-4.39, 8.73, 11.32], [-4.51, 6.05, 11.47], [-4.53, 2.72, 11.55], [-2.72, 4.37, 12.06], [-6.37, 2.92, 11.94], [-6.38, 5.85, 11.92], [-0.81, 2.76, 12.35], [-0.85, 6.04, 12.38], [-1.04, 8.76, 12.58], [-6.0, 4.38, 13.11], [-6.24, 1.68, 13.37], [-6.25, 7.11, 13.38], [-4.4, 8.78, 13.78], [-0.7, 7.31, 13.78], [-0.7, 1.46, 13.78], [-2.55, 7.11, 14.18], [-2.57, 1.68, 14.2], [-2.8, 4.38, 14.46], [-0.33, 8.76, 14.96], [-0.57, 6.07, 15.22], [-0.58, 2.72, 15.23], [-6.14, 4.39, 15.63], [-2.43, 2.93, 15.63], [-2.43, 5.85, 15.63], [-4.28, 2.72, 16.03], [-4.3, 6.07, 16.05], [-4.54, 8.76, 16.3], [-2.06, 4.38, 16.81], [-2.3, 1.68, 17.06], [-2.32, 7.11, 17.08], [-0.47, 8.78, 17.48], [-4.17, 7.31, 17.48], [-4.17, 1.46, 17.48], [-6.02, 7.11, 17.88], [-6.03, 1.68, 17.9], [-6.27, 4.38, 18.15], [-3.8, 8.76, 18.66], [-4.04, 6.07, 18.91], [-4.05, 2.72, 18.93], [-2.2, 4.39, 19.33], [-5.9, 2.93, 19.33], [-5.9, 5.85, 19.33], [-0.35, 2.72, 19.73], [-0.36, 6.07, 19.74], [-0.6, 8.76, 20.0], [-5.56, 4.37, 20.53], [-5.77, 1.66, 20.74], [-5.79, 7.13, 20.77], [-3.94, 8.76, 21.22], [-0.23, 7.31, 21.15], [-0.23, 1.47, 21.16], [-2.06, 7.1, 21.58], [-2.08, 1.63, 21.61], [-2.25, 4.3, 21.83], [-7.23, 8.78, 22.33], [-0.07, 6.1, 22.64], [-0.08, 2.7, 22.61], [-5.74, 4.34, 23.22], [-1.92, 2.83, 23.11], [-1.94, 5.77, 22.99], [-3.79, 2.74, 23.4], [-3.82, 6.07, 23.31], [-4.3, 8.67, 24.09], [-1.58, 4.33, 24.22], [-1.85, 1.53, 24.41], [-1.88, 7.02, 24.52], [-7.41, 0.19, 24.67], [-3.69, 7.15, 24.87], [-3.96, 1.64, 24.96], [-4.98, 6.14, 25.59], [-5.8, 2.04, 24.95], [-3.35, 7.82, 26.62], [-10.4, 4.32, 7.22], [-8.48, 6.31, 7.86], [-8.49, 2.38, 7.97], [-14.17, 4.13, 8.35], [-10.04, 2.91, 8.48], [-10.14, 5.77, 8.44], [-11.93, 2.71, 8.61], [-12.05, 6.02, 8.61], [-12.42, 8.75, 8.91], [-9.72, 4.36, 9.65], [-10.12, 1.59, 9.85], [-10.18, 7.2, 9.75], [-8.19, 0.05, 9.74], [-12.06, 7.32, 10.06], [-12.02, 1.43, 10.1], [-13.91, 7.08, 10.43], [-13.91, 1.76, 10.43], [-14.12, 4.36, 10.74], [-11.79, 8.73, 11.32], [-11.91, 6.05, 11.47], [-11.94, 2.72, 11.55], [-10.13, 4.37, 12.06], [-13.77, 2.92, 11.94], [-13.79, 5.85, 11.92], [-8.21, 2.76, 12.35], [-8.25, 6.04, 12.38], [-8.44, 8.76, 12.58], [-13.4, 4.38, 13.11], [-13.64, 1.68, 13.37], [-13.66, 7.11, 13.38], [-11.8, 8.78, 13.78], [-8.1, 7.31, 13.78], [-8.1, 1.46, 13.78], [-9.95, 7.11, 14.18], [-9.97, 1.68, 14.2], [-10.21, 4.38, 14.46], [-7.73, 8.76, 14.96], [-7.97, 6.07, 15.22], [-7.99, 2.72, 15.23], [-13.54, 4.39, 15.63], [-9.84, 2.93, 15.63], [-9.84, 5.85, 15.63], [-11.69, 2.72, 16.03], [-11.7, 6.07, 16.05], [-11.94, 8.76, 16.3], [-9.47, 4.38, 16.81], [-9.71, 1.68, 17.06], [-9.72, 7.11, 17.08], [-7.87, 8.78, 17.48], [-11.57, 7.31, 17.48], [-11.57, 1.46, 17.48], [-13.42, 7.11, 17.88], [-13.44, 1.68, 17.9], [-13.68, 4.38, 18.15], [-11.2, 8.76, 18.66], [-11.44, 6.07, 18.91], [-11.46, 2.72, 18.93], [-9.6, 4.39, 19.33], [-13.31, 2.93, 19.33], [-13.31, 5.85, 19.33], [-7.75, 2.72, 19.73], [-7.77, 6.07, 19.74], [-8.01, 8.76, 20.0], [-12.95, 4.37, 20.52], [-13.16, 1.67, 20.73], [-13.19, 7.12, 20.77], [-11.34, 0.02, 21.19], [-7.63, 7.31, 21.18], [-7.65, 1.48, 21.16], [-9.46, 7.15, 21.62], [-9.52, 1.7, 21.56], [-9.7, 4.42, 21.84], [-14.61, 8.75, 22.3], [-7.49, 6.14, 22.69], [-7.53, 2.75, 22.59], [-13.12, 4.41, 23.07], [-9.37, 2.95, 23.02], [-9.38, 5.87, 23.07], [-11.24, 2.85, 23.39], [-11.29, 6.12, 23.36], [-11.63, 0.14, 23.8], [-9.01, 4.39, 24.22], [-9.27, 1.65, 24.34], [-9.41, 7.14, 24.55], [-14.69, 8.67, 24.63], [-11.31, 7.39, 24.77], [-11.22, 1.7, 24.95], [-12.89, 6.82, 25.32], [-13.25, 1.93, 25.09], [-10.88, 8.48, 26.22], [-4.42, 2.03, 37.58], [-1.55, 4.22, 37.53], [-1.89, 4.22, 34.47], [-4.0, 2.03, 34.5], [-4.37, 6.43, 31.24], [-1.58, 4.27, 30.63], [-2.09, 4.37, 27.6], [-4.03, 2.14, 28.28], [-9.36, 2.03, 37.58], [-6.49, 4.22, 37.53], [-6.82, 4.22, 34.47], [-8.93, 2.03, 34.5], [-9.42, 6.42, 31.14], [-6.51, 4.29, 30.99], [-7.04, 4.21, 27.85], [-9.02, 1.93, 28.13], [-14.3, 2.03, 37.58], [-11.42, 4.22, 37.53], [-11.76, 4.22, 34.47], [-13.87, 2.03, 34.5], [-14.22, 6.42, 30.82], [-11.53, 4.18, 30.96], [-11.58, 4.34, 27.88], [-13.87, 2.34, 27.23], [-4.42, 6.42, 37.58], [-1.55, 8.61, 37.53], [-1.89, 8.61, 34.47], [-4.0, 6.41, 34.5], [-4.39, 2.12, 31.28], [-1.62, 8.5, 30.95], [-1.76, 0.17, 27.94], [-4.49, 6.25, 27.72], [-9.36, 6.42, 37.58], [-6.49, 8.61, 37.53], [-6.82, 8.61, 34.47], [-8.93, 6.41, 34.5], [-9.35, 2.05, 31.19], [-6.45, 8.62, 31.18], [-6.8, 8.68, 28.13], [-8.95, 6.53, 28.05], [-14.3, 6.42, 37.58], [-11.42, 8.61, 37.53], [-11.76, 8.61, 34.47], [-13.87, 6.41, 34.5], [-14.39, 1.95, 30.62], [-11.48, 8.64, 31.33], [-11.98, 0.02, 28.09], [-13.76, 6.43, 27.62]], "largest_force_eV_per_A": 0.045}, "notes_on_the_results": {"warnings": ["SrGeTeO₆'s bare levels, and so the dipole, are those of its partly filled plane, and may be far from a real surface's. So may the line-up, where the crystals hardly bond.", "Bi has few states at its Fermi level, which its faces, strain or doping can therefore move, and it's calculated without spin–orbit coupling. On this k-mesh its slab shows a gap of 0.23 eV, within which that level is unsure, and the standard errors allow half of it.", "The crystals have begun to react or mix, and the values include that. These atoms have lost at least half of their shortest bonds to their own crystal, and are bonded to the other: 1 O of SrGeTeO₆ (from Te to Bi)."]}, "run_times": ["structure search with the learned potential PET-MAD and D3 (228 atoms): 608 s on 16 vCPUs (Intel Xeon).", "r²SCAN+rVV10 potentials and edges of a bulk crystal in our DFT code (9 atoms): 5 s on 16 vCPUs (AMD EPYC).", "HSE06 band edges of a bulk crystal in our DFT code (9 atoms): 10 s on 16 vCPUs (AMD EPYC).", "r²SCAN+rVV10 relaxation of a slab in our DFT code, 3 runs (48 to 228 atoms): 66 to 1,214 s each on 16 vCPUs (Intel Xeon).", "r²SCAN+rVV10 single point of a slab in our DFT code, 2 runs (180 to 228 atoms): 226 to 654 s each on 60 vCPUs (Intel Xeon).", "r²SCAN+rVV10 single point of a slab in our DFT code (48 atoms): 100 s on 16 vCPUs (AMD EPYC)."]}